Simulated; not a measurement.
{"reaction": "SiBr4 + SiH4 → SiH3SiBr3 + HBr", "what": "Silylation in the gas: the SiH3 of SiH4 takes the place of Br on Si, and that leaves with its H.", "about": "One reaction of two uncharged molecules in the gas. The first is a precursor for atomic layer or chemical vapour deposition, a fragment of one or the product of its earlier exchanges, and the other a co-reactant, etchant, by-product or radical that it may meet. Such reactions run where doses overlap, and are only analogues of those on a surface. The reaction was listed by rule, so the same pair may react faster in another way, and its molecules may never have been made. Each is taken as a monomer, though some, such as BH3 and many of Al's, dimerise. Formulas show which atoms are joined, and no multiple bonds.", "method": {"program": "PySCF 2.15.1, in Gaussian basis sets with density fitting. Elements beyond Kr have scalar-relativistic core potentials, and lighter ones no relativity.", "search": "The learned potential OrbMol-v2 searched each molecule's shapes, conformers and spins. It sought the path from random guesses with the bonds half made, and by drawing the free molecules together, and followed each saddle down on both sides. Isomers of one complex are taken to interconvert freely.", "structures": "The lowest few forms of each molecule and the lowest path's saddles were relaxed in ωB97X-D3(BJ), in def2-TZVP with def2-SVP on C and H. So were that path's intermediates, and the reactants' complex and the deepest one where the potential binds them by over 34 kJ/mol, in one whole spin. That functional also gave the harmonic vibrations (by finite differences), the dipoles, the Mayer bond orders and the Hirshfeld charges, whose free atoms are spherical, spin-restricted Hartree–Fock ones.", "energies": "Single points on those structures in def2-TZVPD, with no counterpoise correction. ωB97M-V is the main method, and each molecule has the spin that is lowest in it. Open shells are unrestricted, and so is a singlet saddle, pair's complex or molecule with a partly filled d shell, where ωB97X-D3(BJ) finds that lower. Those states were tested for stability only in that functional, from which the others start. The d⁰ molecules of Cr, Ru and Os were tested too, unless a doubt says otherwise, but are taken as open shells only where all four functionals prefer that by 8 kJ/mol or more, since exact exchange favours it. Other singlet molecules are restricted and untested. r²SCAN has no exact exchange, and usually puts barriers too low. Spin–orbit coupling is left out, but for the levels of free O, OH and halogen atoms, which are from separate first-order PBE0 runs in our DFT code.", "CCSD(T)": "On restricted Hartree–Fock orbitals with a frozen core, in def2-TZVPP, plus MP2's change on going to def2-QZVPP. It isn't extrapolated to a complete basis. Transition metals' outer s and p shells, and the d shells of Ga to Br and In to I, are correlated in these valence bases with no counterpoise correction, which overbinds their saddles and complexes (by up to 26 kJ/mol, or 39%, in a few tests in MP2).", "thermal_terms": "Ideal gases at 1 bar, of rigid rotors with unscaled harmonic vibrations, each in one conformer. The entropy of modes under about 100 cm⁻¹ is damped by Grimme's formula. All the methods share these terms.", "rates": "Transition-state theory from the free reactants over each saddle, with Eckart's tunnelling. That is in series with their meeting, as hard spheres 5 Å across, and with the products' parting, by detailed balance with such a meeting (or for a single product, with its falling apart at kT/h). They're forward rates, in the limit of high pressure, with any complex in a steady state. An error of 10 kJ/mol changes one eightfold at 300 °C. The shared entropies' error can be tenfold too, and isn't in the spread."}, "known_errors": ["Against measurements on small molecules, ωB97M-V missed three of our five marks. Its reaction enthalpies are off by 7 kJ/mol on average (8%) in 27 cases with no transition metal, which passed, and by 20 (24%) in 14 with one, which missed. Its 16 rates of abstraction are off threefold on average, which passed. Its 12 other rates are off twentyfold, and their changes between like cases by 106%, which missed. The worst are its only two of transition metals: Ti(NMe2)4 with NH3 is ten million times too slow, for no known reason, and Fe(CO)4 with H2, which changes spin, 20,000 times too fast. Its 20 activation energies are off by 7 kJ/mol (42%), which missed. In that order CCSD(T), which lacks that Ti case, is off by 6%, 16%, elevenfold, eightfold and 21%. Four more cases have no calculated rate. Nearly all the rates are of silanes and germanes, and none is of Mo, W, Ru, Rh or Ir, nor of an exchange between centres, a silylation, an addition to an oxo or a transfer of O.", "In 47 random cases with a rate, most of them small, a separate search from other random starts gave one over ten times higher in 1 (2%), by 300,000 times, and over ten times lower in 2.", "DFT refines only the potential's lowest saddle for a stage, unless that fails. "], "molecules": {"SiBr4": {"spin": "singlet", "reacting_bonds": ["Si–Br 2.18 Å, order 1.26"], "charges_e": ["Si +0.25"], "dipole_D": 0.01, "symmetry_number": 12}, "SiH4": {"spin": "singlet", "reacting_bonds": ["H–Si 1.48 Å, order 0.96"], "dipole_D": 0.0, "symmetry_number": 12}, "SiH3SiBr3": {"spin": "singlet", "reacting_bonds": ["Si–Si 2.31 Å, order 0.94"], "charges_e": ["Si +0.19"], "dipole_D": 1.45, "symmetry_number": 3}, "HBr": {"spin": "singlet", "reacting_bonds": ["H–Br 1.42 Å, order 0.99"], "dipole_D": 0.95, "symmetry_number": 1}}, "reaction_enthalpy_at_298_K_kJ_mol": {"ωB97M-V": 77.1, "PW6B95-D3(BJ)": 71.3, "PBE0-D3(BJ)": 63.8, "r²SCAN-D4": 70.8, "CCSD(T)": 73.0, "range": "13.3 kJ/mol, 19% of their mean size", "signs": "agree"}, "of_which_zero_point_kJ_mol": -2.7, "reaction_entropy_at_298_K_J_mol_K": 22.9, "ωB97M-V_reaction_free_energy_at_1_bar_kJ_mol": {"100 °C": 68.7, "200 °C": 66.5, "300 °C": 64.1, "400 °C": 61.7}, "paths": [{"whole_spin": "singlet", "tries": 192, "path": "The lowest found. A lower one may exist.", "stages": [{"saddle_between": "the reactants' complex and the products' complex, by descents in DFT", "imaginary_mode_cm-1": "861i", "enthalpy_over_the_free_reactants_at_298_K_kJ_mol": {"ωB97M-V": 254.2, "PW6B95-D3(BJ)": 234.3, "PBE0-D3(BJ)": 221.5, "r²SCAN-D4": 226.2, "CCSD(T)": 255.9, "range": "34.4 kJ/mol, 14% of their mean size", "signs": "agree"}, "of_which_zero_point_kJ_mol": -0.7, "entropy_at_298_K_J_mol_K": -126.0, "parting": ["Si–Br 2.74 Å, order 0.53", "H–Si 1.74 Å, order 0.32"], "forming": ["Si–Si 2.60 Å, order 0.51", "H–Br 1.86 Å, order 0.27"], "other_bonds_between_the_two": ["Br–Si 3.54 Å, order 0.12", "Si–H 1.66 Å, order 0.34"], "charge_on_the_first_reactants_atoms_e": -0.18, "structure_Å": "Br 0.00 0.00 0.00; Si -2.58 -0.90 -0.27; Br -4.83 -1.04 -0.21; Br -2.22 -1.00 -2.41; Br -2.04 -2.54 1.06; Si -3.14 1.40 0.80; H -3.86 0.89 1.98; H -2.08 2.37 1.17; H -3.98 1.92 -0.30; H -1.78 0.45 0.29"}]}], "rates": {"°C": [100, 200, 300, 400], "log10_rate_constant_cm3_per_molecule_and_s": {"ωB97M-V": [-48.4, -40.8, -35.8, -32.2], "PW6B95-D3(BJ)": [-45.6, -38.6, -33.9, -30.7], "PBE0-D3(BJ)": [-43.8, -37.2, -32.8, -29.7], "r²SCAN-D4": [-44.5, -37.7, -33.2, -30.0], "CCSD(T)": [-48.6, -41.0, -35.9, -32.3], "range": [4.8, 3.8, 3.1, 2.6]}, "ωB97M-V_log10_chance_per_collision": [-39.0, -31.4, -26.5, -22.9], "ωB97M-V_limited_at_300_°C_by": "a saddle", "ωB97M-V_tunnelling_factor_at_the_highest_saddle": [1.7, 1.4, 1.2, 1.2]}, "run_times": ["search over shapes, conformers and spins, with the learned potential OrbMol-v2, 4 runs (2 to 8 atoms): 13 to 17 s each on 4 vCPUs (AMD EPYC, Intel Xeon).", "ωB97X-D3(BJ) relaxations and vibrations, and single points in four functionals, in PySCF, 2 runs (5 to 8 atoms): 312 to 393 s each on 8 vCPUs (AMD EPYC).", "ωB97X-D3(BJ) relaxations and vibrations, and single points in four functionals, in PySCF, 2 runs (2 to 5 atoms): 10 to 24 s each on 4 vCPUs (AMD EPYC).", "search for a reaction's path, with the learned potential OrbMol-v2, 2 runs (10 atoms): 213 to 250 s each on 16 vCPUs (AMD EPYC, Intel Xeon).", "ωB97X-D3(BJ) saddle search and vibrations, and single points in four functionals, in PySCF (10 atoms): 2,573 s on 8 vCPUs (AMD EPYC).", "CCSD(T) in a triple-zeta basis, and MP2 in that and a quadruple-zeta one, in PySCF (10 atoms): 1,752 s on 32 vCPUs (AMD EPYC).", "CCSD(T) in a triple-zeta basis, and MP2 in that and a quadruple-zeta one, in PySCF, 2 runs (5 to 8 atoms): 351 to 744 s each on 16 vCPUs (AMD EPYC).", "CCSD(T) in a triple-zeta basis, and MP2 in that and a quadruple-zeta one, in PySCF, 2 runs (2 to 5 atoms): 6 to 38 s each on 4 vCPUs (AMD EPYC)."]}